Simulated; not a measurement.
{"formula": "CmSiBO5", "space_group": "P3_1", "property": "magnetic ordering temperature, exchange couplings and magnons", "method": {"name": "r²SCAN fit to collinear orders' energies, with a classical Monte Carlo", "program": "The DFT code and UppASD 6.0.2", "known_error": "Our tests had too few crystals with such spins to give its error."}, "notes": ["These values belong to the calculated collinear order, which may well not be the real one, and another order would have others.", "The couplings are from the energies of collinear orders, with the relaxed crystal held. 14 runs were made, in cells of up to 48 atoms. The k-meshes have 16 to 64 points.", "The Curie–Weiss temperature is much rougher than an ordering temperature, and can have the wrong sign where couplings compete.", "With the same couplings, quantum spins S would have mean-field and Curie–Weiss temperatures (S + 1)/S times as large as these classical ones.", "The remaining notes are on the crystal's structure and ground state.", "Nearly all the compounds of Cm from which the hull is built are copies of like elements' compounds, so a missing competing phase is likelier than usual.", "The gap in r²SCAN is typically 20 to 30% too narrow, by our tests.", "With spin–orbit coupling a gap in r²SCAN is usually too narrow, so it needn't be nearer the real one than the gap without.", "r²SCAN can choose the wrong magnetic order, or give one to a crystal that really has none."], "caution": "Some of these results are doubtful; see the notes after them.", "structure": {"cell": {"a": 6.807, "c": 6.616}, "sites": [["Cm", "3a", 0.0012, 0.4172, 0], ["Si", "3a", 0.0011, 0.4195, 0.4972], ["B", "3a", 0.1163, 0.1002, 0.3617], ["O", "3a", 0.0682, 0.0128, 0.5648], ["O", "3a", 0.139, 0.3321, 0.3482], ["O", "3a", 0.1476, 0.605, 0.6655], ["O", "3a", 0.3523, 0.1573, 0.3062], ["O", "3a", 0.5227, 0.3877, 0.6667]], "relaxed_in": "r²SCAN", "starting_structure": "a guess, made by putting other elements into another crystal's structure, with its cell estimated from like compounds, by learned potentials and a fit to DFT's volumes"}, "values": {"curie_temperature_K": null}, "ground_state": {"method": "r²SCAN", "program": "dft", "energy_above_hull_meV_per_atom": 0, "magnetic_order": "ferrimagnetic", "kind_of_order_is_decided_in_this_method": false}, "notes_on_the_results": {"notes": ["Because of the f moments of Cm, none of the figures below is given as a value.", "They are fitted to E = −Σ J e·e over pairs of unit vectors, so a positive J favours parallel spins. There are 7 couplings, out to 6.6 Å, which take in those of longer bonds. Of the couplings, 2 are too small to tell from none, and taken as none. The fit misses the energies by 0.01 meV per spin, where those energies span 1.2 meV per spin. The spins are Cm 7.0 μB, by the orders' net moments. Spin–orbit coupling is left out, and the functional describes the f moments of Cm badly, so what follows may be far from the truth. One of the orders lies 0.37 meV per spin below the calculated order.", "The chief couplings in meV, each with the first atom's number of such neighbours and how their spins lie: Cm–Cm −0.35 (2 at 4.16 Å, 67% opposed), −0.22 (2 at 4.18 Å, 67% opposed), −0.01 (2 at 5.38 Å, 67% opposed), −0.01 (4 at 5.66 Å, 67% opposed).", "All of one atom's couplings add up to: Cm +0.40 meV. In such a sum each counts as positive where it favours this order. In the model, parallel spins lie 0.80 meV per spin above this order, with the structure held.", "Cooled in UppASD, the model ends in another collinear order, 0.37 meV per spin below this order. That gain is 64.8% of the cooled state's energy. In that state the Cm–Cm pairs at 4.16 Å that are parallel in this order have a mean cosine of −1.00, and the Cm–Cm pairs at 4.18 Å that are parallel in this order have a mean cosine of −1.00.", "In a classical Monte Carlo (UppASD) the cooled state orders at 2.8 K, against 4.4 K in mean field. That state isn't the collinear order that was calculated. The Curie–Weiss temperature is −4.6 K for these classical spins. In a ferrimagnet the Curie–Weiss temperature describes only the susceptibility far above the transition, and says little about the transition itself.", "The remaining notes are on the crystal's structure and ground state.", "The magnetic order is undecided, since the lowest states are too close to rank with confidence."]}, "run_times": {"this_property": ["r²SCAN single point, 14 runs (spin-polarised): from 27 s (24 atoms, 4×4×4 k-mesh) to 89 s (48 atoms, 18 k-points) on 16 vCPUs, summing to 11 min.", "UppASD, classical Heisenberg Monte Carlo temperature scan with the model's ground state (3 spins and 15 couplings per cell, supercells of some thousands of spins): 25 s on 16 vCPUs (Intel Xeon).", "Together these used 3.0 vCPU-hours."]}}